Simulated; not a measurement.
{"series": "Adsorption of HCOOH on H-ended Si", "what_changes": "the face", "about": "These values are gathered from the members' own records, and the series may have further members that aren't given here. A pair of members is compared in the methods that have both. The methods disagree on it if two put it in opposite orders, each by more than any stated margin, and it's otherwise too close to tell if one is within that margin. Signs are counted likewise. A percentage is null where the mean size is within the margin. Agreement between methods doesn't show that they're right.", "quantities": [{"quantity": "adsorption energy, in eV", "methods_and_checks": ["Plane-wave PAW DFT, with one adsorbate in a periodic slab's cell. A learned potential proposed the poses, r²SCAN+rVV10 relaxed the best, and the other functionals took its lowest structure, which they relaxed again on metals and left as it was elsewhere, so another form may be lower in them. Each value is for the lowest structure found in which the adsorbate stays whole, counted from the clean slab and the free adsorbate, and is negative for binding. A member that reacted in every start, or in effect in its lowest structure, is missing. Reactions weren't searched for and no barrier was calculated, so a member with no remark on a lower product may be only metastable too. Members can also differ in their cell, as each one's coverage shows, and unlike surfaces in their slab's thickness and in how fully they're ended."], "members": [{"member": "Si(100)-(2×1), with one H on each dimer atom", "note": "0.8 per nm²; no bond to the surface; the search also met a lower product of a reaction, at -1.14 eV in r²SCAN+rVV10; its class is unchecked against measurements", "r²SCAN+rVV10": -0.31, "rev-vdW-DF2": -0.28, "RPBE-D3": -0.22, "HSE06-D3": -0.31, "ωB97M-V": -0.36}, {"member": "Si(110), with one H on each top Si atom", "note": "0.8 per nm²; no bond to the surface; the search also met a lower product of a reaction, at -1.10 eV in r²SCAN+rVV10; its class is unchecked against measurements", "r²SCAN+rVV10": -0.22, "rev-vdW-DF2": -0.19, "RPBE-D3": -0.19, "HSE06-D3": -0.22, "ωB97M-V": -0.22}, {"member": "Si(111), with one H on each top Si atom", "note": "0.9 per nm²; no bond to the surface; its class is unchecked against measurements", "r²SCAN+rVV10": -0.19, "rev-vdW-DF2": -0.16, "RPBE-D3": -0.17, "HSE06-D3": -0.2, "ωB97M-V": -0.2}], "agreement": {"margin": 0.05, "all methods": {"on_each_member's_sign": {"agree": 3, "disagree": 0}, "on_each_pair's_order": {"agree": 0, "disagree": 0, "too_close_to_tell": 3}}, "rev-vdW-DF2 against r²SCAN+rVV10": {"on_each_member's_sign": {"agree": 3, "disagree": 0}, "on_each_pair's_order": {"agree": 2, "disagree": 0, "too_close_to_tell": 1}, "mean_difference": 0.03, "mean_absolute_difference_as_percent_of_the_mean_size": 12.5, "mean_absolute_difference_in_changes_between_members_as_percent_of_their_mean_size": 0.0}, "RPBE-D3 against r²SCAN+rVV10": {"on_each_member's_sign": {"agree": 3, "disagree": 0}, "on_each_pair's_order": {"agree": 0, "disagree": 0, "too_close_to_tell": 3}, "mean_difference": 0.0467, "mean_absolute_difference_as_percent_of_the_mean_size": 19.4, "mean_absolute_difference_in_changes_between_members_as_percent_of_their_mean_size": 58.3}, "HSE06-D3 against r²SCAN+rVV10": {"on_each_member's_sign": {"agree": 3, "disagree": 0}, "on_each_pair's_order": {"agree": 2, "disagree": 0, "too_close_to_tell": 1}, "mean_difference": -0.00333, "mean_absolute_difference_as_percent_of_the_mean_size": 1.4, "mean_absolute_difference_in_changes_between_members_as_percent_of_their_mean_size": 8.3}, "ωB97M-V against r²SCAN+rVV10": {"on_each_member's_sign": {"agree": 3, "disagree": 0}, "on_each_pair's_order": {"agree": 2, "disagree": 0, "too_close_to_tell": 1}, "mean_difference": -0.02, "mean_absolute_difference_as_percent_of_the_mean_size": 8.3, "mean_absolute_difference_in_changes_between_members_as_percent_of_their_mean_size": 41.7}}}]}